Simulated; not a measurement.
{"property": "energy of slip along a plane", "host": "GaN", "host_structure": "wurtzite", "slip": "slip by 1/3[-1 2 -1 0] on (1 0 -1 0)", "condition": "−3% of normal strain", "series": ["The slip by 1/3[-1 2 -1 0] on (1 0 -1 0) in wurtzite GaN, by normal strain"], "definition": "It's the generalised stacking-fault energy: the excess over the perfect crystal, for each unit of area, as the crystal above a plane slips on that below. Its highest value is the unstable fault energy, and isn't a dislocation's Peierls barrier. On the straight path the atoms and the cell relax only along the normal. Its second half mirrors its first. No atom relaxes along the vector, and the plane keeps its smallest cell, so a lower route may exist. Where the plane has unlike gaps between its layers of atoms, the curve is for one of them, which the structure shows. The strain lies along the normal, with the plane's lattice held. Every functional's energy is at r²SCAN's constant normal stress, and counts the work done against that, which is most of the strain's effect, so their agreement on it says little.", "method": "r²SCAN, with plane waves and PAW, in a leaning periodic cell of 32 atoms with no vacuum, and one slip plane in its 21 Å. The learned potential PET-MAD mapped 121 shifts, up to 1.1 Å to either side of the straight path, in the unstrained neutral crystal. It found no route over 4% lower, and r²SCAN's top fell by under 2% when it was shaken and freed sideways. The plane waves faded out smoothly about a cutoff of 510 eV, with Gaussian smearing of 0.05 eV, and energies are taken to zero width. It was relaxed on 9×5×1 (generalised) k-points, and its energy is on 14×9×1. The DFT code's search for lower electronic states ran on each final structure, and included magnetic ones. HSE06, PBEsol and LDA repeated the highest points as single points on r²SCAN's structures, at 480, 480 and 480 eV. The structures were scaled by 1.000 for PBEsol and 0.991 for LDA, which brings the pure host to that functional's own volume. HSE06 took the coarser mesh, and its energies add r²SCAN's change from that to the finer one. There is no spin–orbit coupling, and no vibration or temperature. Neighbours are listed out to 2.37 Å, or to 1.22 times the nearest one's distance if that is more.", "known_errors": "The energy of slip hasn't been checked against measurements. Cells half as long again moved six curves' tops by 0.3% on average. A search on a wider grid, with about four times the points, found no lower unbroken path for any of 20 curves drawn at random. The effect of strain or of carriers hasn't been checked against measurements.", "geometry_r2SCAN": {"vector_in_the_printed_cells_ang": [-3.184, 0.0, 0.0], "its_length_ang": 3.184, "gap_between_the_atomic_planes_ang": 1.794}, "straight_path": {"highest_energy_mJ_per_m2": {"r2SCAN": 2738, "HSE06": 2796, "PBEsol": 2555, "LDA": 2681}, "agreement": "The methods agree on the sign. They span 241, or 9% of their mean size.", "its_share_of_the_vector": 0.5, "steepest_slope_r2SCAN_GPa": 28.21, "curve_r2SCAN": {"share_of_the_vector": [0.083, 0.167, 0.25, 0.333, 0.417, 0.5], "energy_mJ_per_m2": [137, 541, 1175, 1912, 2512, 2738], "restoring_stress_GPa": [10.28, 19.99, 27.04, 26.99, 16.59, 0.0], "expansion_along_the_normal_ang": [0.0, 0.02, 0.06, 0.1, 0.15, 0.17], "gap_on_the_mesh_eV": [2.83, 2.69, 2.51, 2.33, 2.19, 2.15], "shortest_distance_across_the_plane_ang": ["N–Ga 1.93", "N–Ga 1.97", "N–Ga 2.04", "Ga–N 2.17", "N–Ga 2.34", "Ga–N 2.52"]}, "at_the_highest_point_r2SCAN": {"on_the_coarser_mesh_mJ_per_m2": 2738, "nearest_inequivalent_atoms": [{"element": "Ga", "height_ang": -3.67, "neighbours_ang": "1 N at 1.913, 2 N at 1.926, 1 N at 1.939", "bader_charge_e": 1.67}, {"element": "N", "height_ang": -3.66, "neighbours_ang": "3 Ga at 1.928, 1 Ga at 1.939", "bader_charge_e": -1.67}, {"element": "N", "height_ang": -1.87, "neighbours_ang": "1 Ga at 1.913, 1 Ga at 1.939, 2 Ga at 1.950", "bader_charge_e": -1.64}, {"element": "Ga", "height_ang": -1.85, "neighbours_ang": "1 N at 1.926, 1 N at 1.939, 2 N at 1.967", "bader_charge_e": 1.64}, {"element": "Ga", "height_ang": -0.95, "neighbours_ang": "1 N at 1.940, 2 N at 1.950", "bader_charge_e": 1.64}, {"element": "N", "height_ang": -0.89, "neighbours_ang": "1 Ga at 1.940, 2 Ga at 1.967", "bader_charge_e": -1.64}], "cell_ang": [[3.184, 0.0, 0.0], [0.0, 5.184, 0.0], [-1.592, 0.0, 21.57]], "atoms_ang": ["Ga 0.000 5.177 0.812", "N 0.000 3.237 0.819", "N 1.592 0.645 1.682", "Ga 1.592 2.585 1.688", "Ga 1.592 5.177 3.489", "N 1.592 3.237 3.492", "N 0.000 0.645 4.360", "Ga 0.000 2.585 4.360", "Ga 0.000 5.177 6.168", "N 0.000 3.237 6.162", "N 1.592 0.645 7.040", "Ga 1.592 2.585 7.028", "Ga 1.592 5.177 8.852", "N 1.592 3.237 8.826", "N 0.000 0.645 9.806", "Ga 0.000 2.585 9.744", "Ga 1.592 5.177 11.652", "N 1.592 3.237 11.589", "N 0.000 0.645 12.569", "Ga 0.000 2.585 12.543", "Ga 0.000 5.177 14.367", "N 0.000 3.237 14.355", "N 1.592 0.645 15.233", "Ga 1.592 2.585 15.228", "Ga 1.592 5.177 17.036", "N 1.592 3.237 17.036", "N 0.000 0.645 17.903", "Ga 0.000 2.585 17.907", "Ga 0.000 5.177 19.708", "N 0.000 3.237 19.713", "N 1.592 0.645 20.576", "Ga 1.592 2.585 20.583"]}}, "perfect_crystal_r2SCAN": {"space_group": "P6_3mc (186)", "unstrained_cell_to_which_the_indices_refer": {"a_ang": 3.184, "b_ang": 3.184, "c_ang": 5.184, "alpha": 90.0, "beta": 90.0, "gamma": 120.0}, "bulk_modulus_at_fixed_shape_and_sites_GPa": 197, "unstrained_gap_eV": 2.37, "stress_xx_yy_zz_GPa_tension_positive": [-4.6, -3.1, -11.4], "atoms": [{"element": "Ga", "neighbours_ang": "1 N at 1.920, 2 N at 1.927, 1 N at 1.939", "bader_charge_e": 1.68}, {"element": "N", "neighbours_ang": "1 Ga at 1.920, 2 Ga at 1.927, 1 Ga at 1.939", "bader_charge_e": -1.68}]}, "run_times": ["r²SCAN relaxation of the perfect crystal, in the DFT code (4 atoms): 12 s on 8 vCPUs (AMD EPYC).", "a search of paths of slip on the learned potential PET-MAD (20 atoms): 25 s on 16 vCPUs (AMD EPYC).", "r²SCAN single points of the perfect crystal, in the DFT code (32 atoms): 47 s on 8 vCPUs (AMD EPYC).", "r²SCAN relaxations and single points along a slip, in the DFT code, 7 runs (32 atoms): 50 to 109 s each on 16 vCPUs (AMD EPYC).", "HSE06 single points on r²SCAN's structures, in the DFT code (32 atoms): 22 s on one H100.", "PBEsol search for the perfect crystal's volume, in the DFT code (4 atoms): 4 s on 8 vCPUs (AMD EPYC).", "PBEsol single points on r²SCAN's structures, in the DFT code (32 atoms): 41 s on 16 vCPUs (AMD EPYC).", "LDA search for the perfect crystal's volume, in the DFT code (4 atoms): 4 s on 8 vCPUs (AMD EPYC).", "LDA single points on r²SCAN's structures, in the DFT code (32 atoms): 42 s on 16 vCPUs (AMD EPYC)."]}